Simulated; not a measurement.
{"formula": "CuCmOTe", "space_group": "P4/nmm", "property": "magnetic ground state among collinear orders", "method": {"name": "r²SCAN", "program": "dft", "known_error": "On compounds of Ce, Yb and the actinides in our tests, it told rightly whether a magnet has a net moment or is an antiferromagnet in 29 of 41, and gave moments to 30 of 43 that have no magnetic order."}, "notes": ["The moments are spins alone, and a site's is that within a sphere whose radius is about 0.4 of its atom's shortest bond.", "The values with spin–orbit coupling rest on a further run, with no atom moved and the spins started along c. All the others leave it out.", "Nearly all the compounds of Cm from which the hull is built are copies of like elements' compounds, so a missing competing phase is likelier than usual.", "The fillings of the 5f orbitals in these states weren't compared, so some of the difference between them may not be a coupling of the spins.", "The gap in r²SCAN is typically 20 to 30% too narrow, by our tests.", "With spin–orbit coupling a gap in r²SCAN is usually too narrow, so it needn't be nearer the real one than the gap without."], "caution": "Some of these results are doubtful; see the notes after them.", "structure": {"origin_choice": 2, "cell": {"a": 4.061, "c": 9.384}, "sites": [["Cu", "2a", 0.75, 0.25, 0], ["Cm", "2c", 0.25, 0.25, 0.3769], ["O", "2b", 0.75, 0.25, 0.5], ["Te", "2c", 0.25, 0.25, 0.8194]], "relaxed_in": "r²SCAN", "starting_structure": "a guess, made by putting other elements into another crystal's structure, with its cell estimated from like compounds, by learned potentials and a fit to DFT's volumes"}, "values": {"magnetic_order": "antiferromagnetic", "kind_of_order_is_decided_in_this_method": true, "net_moment_μB_per_formula_unit": 0.0, "site_moments_μB": {"Cm": [6.36, -6.36]}, "with_spin_orbit": {"sizes_of_spin_moments_μB": {"Cm": 6.18}}, "without_it_on_the_same_k_points": {"sizes_of_spin_moments_μB": {"Cm": 6.36}}, "list_of_orders": [{"order": "the ground state's order (spins opposed in all of the Cm–Cm pairs at 3.70 Å, none at 4.06 Å and all at 7.63 Å)", "energy_meV_per_magnetic_atom": -24}, {"order": "spins opposed in all of the Cm–Cm pairs at 3.70 Å, none at 4.06 Å and none at 7.63 Å", "energy_meV_per_magnetic_atom": -24}, {"order": "spins opposed in half of the Cm–Cm pairs at 3.70 Å, all at 4.06 Å and half at 7.63 Å", "energy_meV_per_magnetic_atom": -22}, {"order": "spins opposed in half of the Cm–Cm pairs at 3.70 Å, half at 4.06 Å and half at 7.63 Å", "energy_meV_per_magnetic_atom": -17.3}, {"order": "parallel spins", "energy_meV_per_magnetic_atom": 0}]}, "ground_state": {"method": "r²SCAN", "program": "dft", "energy_above_hull_meV_per_atom": 26}, "notes_on_the_results": {"notes": ["By their coarse meshes of k-points, the list's energies can be several meV off.", "Spins are opposed in all of the Cm–Cm pairs at 3.69 Å and in none at 4.06 Å. The spins form alternating (001) layers, 2.3 to 7.1 Å apart.", "This is the lowest state found from seven collinear starts. The list's distances and energies, per Cm, are from rougher runs with fewer k-points, on the structure relaxed from parallel spins. With the two compared states relaxed and with the full k-points, this state lies 25 meV per Cm below parallel spins. The list leaves out further states, from −11.3 up."]}}